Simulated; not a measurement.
{"formula": "Ca10(AsO4)6S", "space_group": "P-3", "property": "elastic stiffness", "method": {"name": "r²SCAN, from the stresses under strains of about 1% with the atoms relaxed, at 0 K", "program": "dft", "known_error": "In our tests of r²SCAN on semiconductors and insulators without moments, the bulk modulus was typically 6% from the measured one (167 crystals), and the shear modulus 4%, mostly too high (57)."}, "notes": ["The constants are the independent ones, in Voigt's notation, with x along a and y in the plane of a and b.", "The first three moduli are a polycrystal's, as Hill's means of Reuss's and Voigt's bounds, and they give the sound speeds and the Debye temperature. The hydrostatic bulk modulus is a single crystal's, in the limit of zero pressure. The minimum conductivity is Cahill's estimate of what vibrations alone would carry in the same solid fully disordered, at high temperature, and isn't the crystal's.", "An elastically stable crystal can still have unstable vibrations.", "The remaining notes are on the crystal's structure and ground state.", "The gap in r²SCAN is typically 20 to 30% too narrow, by our tests."], "values": {"bulk_modulus_GPa": 83.3, "shear_modulus_GPa": 39.5, "young_modulus_GPa": 102, "poisson_ratio": 0.3, "elastically_stable": true, "elastic_constants_GPa": {"C11": 129, "C12": 54.3, "C13": 57.9, "C33": 156, "C44": 39.8, "C14": -0.9, "C15": 0.9}, "density_g_per_cm3": 3.69, "hydrostatic_bulk_modulus_GPa": 82.9, "bulk_modulus_bounds_GPa": [82.9, 83.8], "shear_modulus_bounds_GPa": [39.4, 39.6], "universal_anisotropy_index": 0.04, "bulk_over_shear_modulus": 2.11, "young_moduli_along_x_y_z_GPa": [97.2, 97.2, 119], "linear_compressibilities_along_x_y_z_per_TPa": [4.49, 4.49, 3.08], "longitudinal_sound_speed_km_per_s": 6.07, "transverse_sound_speed_km_per_s": 3.27, "mean_sound_speed_km_per_s": 3.65, "debye_temperature_K": 452, "minimum_lattice_thermal_conductivity_W_per_m_K": 1.2}, "structure": {"cell": {"a": 9.72, "c": 6.968}, "sites": [["Ca", "2d", "1/3", "2/3", 0.0007], ["Ca", "2d", "1/3", "2/3", 0.5165], ["Ca", "6g", 0.017, 0.2576, 0.7466], ["As", "6g", 0.0246, 0.3986, 0.2511], ["O", "6g", 0.0695, 0.2911, 0.4031], ["O", "6g", 0.1019, 0.3989, 0.0352], ["O", "6g", 0.1154, 0.5936, 0.3126], ["O", "6g", 0.1751, 0.689, 0.7493], ["S", "1a", 0, 0, 0]], "relaxed_in": "r²SCAN", "starting_structure": "a guess, made by putting other elements into another crystal's structure, and relaxing or resizing it with learned potentials"}, "ground_state": {"method": "r²SCAN", "program": "dft", "energy_above_hull_meV_per_atom": 0, "magnetic_order": "none"}, "run_times": {"this_property": ["r²SCAN relaxation in a fixed cell for the elastic constants, 5 runs (41 atoms, 36 k-points): from 19 s (4 steps) to 54 s (5 steps) on 16 vCPUs (AMD EPYC), summing to 3.5 min."]}}